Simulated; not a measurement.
{"formula": "Hf2ZnGe4", "space_group": "Cmcm", "property": "Bader charges", "method": {"name": "r²SCAN, with Bader's analysis of the density", "program": "our DFT code", "known_error": "In our tests on over 100 crystals, our DFT code's and VASP's mean charges of an element differed by 0.01 e in the median, and by about 0.3 e at most, in perchlorates, where our DFT code's match a calculation with all the electrons."}, "notes": ["Sites are numbered by element in the order of the structure's list, and are given only where an element's atoms differ by 0.05 e or more.", "A Bader charge is not an oxidation state: in a salt it's usually smaller, and in an alloy it also counts how the atoms share the space.", "Our own script averages the atoms' charges, and gives any maximum of the density on a bond between two like atoms of a non-metal or metalloid to those atoms.", "Electrons between the atoms, as in an electride, count as an atom's unless the density has a maximum there.", "The values leave out spin–orbit coupling."], "values": {"mean_charges_e": {"Hf": 1.53, "Zn": 0.06, "Ge": -0.78}, "charges_of_unlike_sites_e": {"Ge1": -1.01, "Ge2": -0.93, "Ge3": -0.59, "Ge4": -0.59}, "mean_basin_volumes_Å3": {"Hf": 14.3, "Zn": 13.8, "Ge": 19.6}}, "structure": {"cell": {"a": 3.791, "b": 33.851, "c": 3.767}, "sites": [["Hf", "4c", 0, 0.0471, 0.25], ["Hf", "4c", 0, 0.3258, 0.25], ["Zn", "4c", 0, 0.7499, 0.25], ["Ge", "4c", 0, 0.1964, 0.25], ["Ge", "4c", 0, 0.4737, 0.25], ["Ge", "4c", 0, 0.6107, 0.25], ["Ge", "4c", 0, 0.8891, 0.25]], "relaxed_in": "r²SCAN", "starting_structure": "a guess, made by putting other elements into another crystal's structure, and relaxing or resizing it with learned potentials"}, "ground_state": {"method": "r²SCAN", "program": "our DFT code", "energy_above_hull_meV_per_atom": 4, "magnetic_order": "none"}, "run_times": {"this_property": ["Our DFT code, r²SCAN single point with Bader charges (14 atoms, 360 k-points): 28 s on 16 vCPUs (AMD EPYC)."]}}